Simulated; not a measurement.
{"formula": "Ag3PO4", "space_group": "C2/c", "property": "phonon spectrum", "method": {"name": "harmonic phonons by finite displacements in r²SCAN", "program": "The DFT code for the forces and phonopy 4.13 for the interpolation, with our own scripts for the force constants and sums", "known_error": "In our tests of r²SCAN on insulators without moments, the highest optical frequency at Γ, without any longitudinal shift, was typically 1.3% from the measured one (91 crystals) and the entropy at 298 K 1.2% (62), with nine in ten within about 6 and 4%, but one soft polar mode was 30% too low."}, "notes": ["The force constants are from frozen waves at 6 distinct wavevectors, on a superlattice that is at least 9 Å across.", "The LO–TO splitting is from Born charges and ε∞ found by perturbation theory with r²SCAN.", "The optical frequencies at Γ are without the shift of the longitudinal modes.", "The sums over the modes are given whether or not the crystal survives to each temperature, and leave out anharmonicity and thermal expansion.", "An instability between the calculated wavevectors could be missed, as could a weak one to a uniform strain.", "The Debye temperature is that of a Debye spectrum with the same mean frequency, and can lie far from the usual one, which rests on the sound waves.", "The dispersion's lines are in the reciprocal axes of the conventional cell, and run from Γ up to the wave that doubles the primitive cell. A point with * is interpolated, which is least sure for the lowest branches, and can make a real mode imaginary. At ζ = 0 the longitudinal modes have their shift for that direction. On a superlattice under 10 Å across, a low mode with * can be off by half or more, as one was in our test of HfVGe. Here the interpolation may well make the lowest modes too soft.", "Wavevectors q are in the reciprocal axes of the conventional cell.", "The remaining notes are on the crystal's structure and ground state.", "r²SCAN puts Cu's and Ag's filled d levels too high, so such a compound's gap is typically 0.8 to 1.5 eV too narrow, and can close."], "caution": "Some of these results are doubtful; see the notes after them.", "values": {"has_imaginary_modes": false, "highest_frequency_cm-1": 1027, "optical_frequencies_at_gamma_cm-1": [40, 49, 55, 57, 59, 70, 72, 73, 79, 85, 92, 100, 101, 103, 115, 127, 154, 157, 194, 198, 205, 219, 241, 255, 265, 277, 288, 427, 430, 439, 467, 524, 525, 538, 543, 557, 578, 914, 915, 952, 956, 960, 960, 969, 1014], "highest_longitudinal_frequency_at_gamma_cm-1": 1027, "frequencies_at_zone_boundary_cm-1": {"q = (0, 0, 1/2)": [23, 23, 30, 30, 56, 56, 65, 65, 74, 74, 77, 77, 83, 83, 109, 109, 118, 118, 144, 144, 177, 177, 186, 186, 212, 212, 280, 280, 291, 291, 430, 430, 455, 455, 524, 524, 540, 540, 579, 579, 914, 914, 950, 950, 971, 971, 1014, 1014], "q = (1/2, 1/2, 1/2)": [34, 40, 47, 50, 54, 55, 63, 66, 66, 70, 72, 78, 87, 93, 108, 112, 121, 131, 152, 158, 164, 173, 202, 207, 208, 227, 248, 254, 291, 295, 415, 418, 441, 461, 524, 529, 550, 555, 560, 567, 910, 914, 960, 963, 977, 979, 985, 992], "q = (1/2, 1/2, 0)": [34, 42, 44, 48, 48, 51, 53, 61, 69, 73, 77, 78, 87, 88, 92, 103, 115, 124, 127, 171, 176, 190, 201, 208, 227, 241, 249, 252, 276, 282, 410, 425, 445, 459, 526, 526, 548, 558, 558, 568, 910, 914, 958, 962, 971, 974, 985, 1002], "q = (1, 0, 0)": [39, 42, 46, 46, 50, 57, 57, 58, 69, 69, 69, 86, 90, 91, 93, 110, 118, 119, 138, 176, 179, 186, 188, 193, 227, 234, 237, 238, 287, 298, 426, 434, 459, 471, 522, 538, 539, 545, 560, 564, 913, 914, 938, 956, 974, 975, 991, 1018], "q = (1, 0, 1/2)": [40, 40, 49, 49, 56, 56, 59, 59, 68, 68, 72, 72, 93, 93, 114, 114, 124, 124, 156, 156, 185, 185, 198, 198, 202, 202, 259, 259, 285, 285, 430, 430, 463, 463, 529, 529, 544, 544, 561, 561, 914, 914, 946, 946, 981, 981, 999, 999]}, "dispersion_cm-1": {"(ζ, 0, 0)": {"ζ = 0": [0, 0, 0, 40, 54, 55, 59, 60, 70, 73, 73, 79, 85, 92, 100, 101, 103, 115, 127, 157, 173, 196, 198, 205, 219, 241, 255, 265, 288, 293, 427, 430, 439, 467, 525, 538, 538, 543, 561, 578, 914, 915, 952, 956, 960, 960, 1014, 1024], "ζ = 1/2*": [28, 34, 41, 44, 49, 56, 58, 64, 67, 70, 77, 82, 84, 93, 102, 115, 120, 121, 122, 165, 165, 187, 193, 200, 203, 217, 263, 271, 290, 291, 428, 433, 456, 464, 522, 535, 540, 543, 560, 572, 913, 914, 941, 956, 969, 971, 999, 1020], "ζ = 1": [39, 42, 46, 46, 50, 57, 57, 58, 69, 69, 69, 86, 90, 91, 93, 110, 118, 119, 138, 176, 179, 186, 188, 193, 227, 234, 237, 238, 287, 298, 426, 434, 459, 471, 522, 538, 539, 545, 560, 564, 913, 914, 938, 956, 974, 975, 991, 1018]}, "(0, ζ, 0)": {"ζ = 0": [0, 0, 0, 41, 49, 55, 57, 59, 72, 73, 76, 79, 85, 92, 100, 101, 103, 117, 127, 154, 157, 194, 198, 219, 225, 255, 259, 265, 277, 288, 427, 430, 439, 467, 524, 525, 538, 557, 560, 578, 914, 915, 952, 956, 960, 969, 1001, 1014], "ζ = 1/2*": [26, 41, 43, 44, 50, 61, 62, 65, 65, 72, 75, 84, 87, 92, 97, 107, 115, 122, 139, 154, 171, 189, 197, 210, 211, 236, 240, 254, 291, 297, 408, 425, 439, 464, 525, 528, 547, 557, 558, 568, 910, 916, 954, 969, 969, 977, 990, 994], "ζ = 1": [39, 42, 46, 46, 50, 57, 57, 58, 69, 69, 69, 86, 90, 91, 93, 110, 118, 119, 138, 176, 179, 186, 188, 193, 227, 234, 237, 238, 287, 298, 426, 434, 459, 471, 522, 538, 539, 545, 560, 564, 913, 914, 938, 956, 974, 975, 991, 1018]}, "(0, 0, ζ)": {"ζ = 0": [0, 0, 0, 40, 50, 55, 57, 59, 70, 73, 73, 79, 85, 92, 100, 101, 107, 115, 127, 156, 157, 198, 203, 205, 219, 241, 258, 265, 288, 298, 427, 430, 439, 467, 525, 525, 538, 543, 578, 580, 914, 915, 956, 960, 960, 961, 1014, 1017], "ζ = 1/4*": [12, 14, 37, 38, 42, 55, 58, 65, 69, 73, 73, 80, 82, 96, 103, 105, 111, 119, 126, 156, 160, 191, 199, 200, 210, 223, 269, 278, 287, 297, 428, 430, 444, 464, 525, 525, 539, 542, 579, 580, 914, 915, 952, 953, 967, 968, 1014, 1016], "ζ = 1/2": [23, 23, 30, 30, 56, 56, 65, 65, 74, 74, 77, 77, 83, 83, 109, 109, 118, 118, 144, 144, 177, 177, 186, 186, 212, 212, 280, 280, 291, 291, 430, 430, 455, 455, 524, 524, 540, 540, 579, 579, 914, 914, 950, 950, 971, 971, 1014, 1014]}}, "density_of_states": {"bin_width_cm-1": 100, "percent_of_modes": [29, 19, 14, 0, 8, 12, 0, 0, 0, 15, 2]}, "mean_frequency_cm-1": 346, "mean_frequency_by_element_cm-1": {"Ag": 94, "P": 599, "O": 472}, "debye_temperature_of_the_mean_frequency_K": 664, "widest_gap_cm-1": 329, "branch_groups": [{"branches": 30, "range_cm-1": [0, 301], "kinetic_energy_percent": {"Ag": 60, "O": 33}}, {"branches": 4, "range_cm-1": [408, 471], "kinetic_energy_percent": {"O": 96}}, {"branches": 6, "range_cm-1": [521, 580], "kinetic_energy_percent": {"O": 78, "P": 22}}, {"branches": 2, "range_cm-1": [909, 917], "kinetic_energy_percent": {"O": 100}}, {"branches": 6, "range_cm-1": [938, 1027], "kinetic_energy_percent": {"O": 58, "P": 42}}], "zero_point_energy_meV_per_atom": 64.4, "vibrational_free_energy_meV_per_atom": {"50 K": 63, "100 K": 59, "200 K": 42, "298 K": 16, "600 K": -97, "1000 K": -303}, "vibrational_entropy_J_per_K_mol_atoms": {"50 K": 5.0, "100 K": 11.6, "200 K": 21.3, "298 K": 28.3, "600 K": 43.1, "1000 K": 55.1}, "isochoric_heat_capacity_J_per_K_mol_atoms": {"50 K": 7.2, "100 K": 11.7, "200 K": 16.4, "298 K": 19.1, "600 K": 22.7, "1000 K": 24.1}, "isochoric_specific_heat_at_298_K_J_per_g_K": 0.364, "mean_on_site_force_constant_N_per_m": {"Ag": 83, "P": 883, "O": 295}, "rms_displacement_along_one_axis_at_298_K_Å": null, "rms_displacement_along_one_axis_at_0_K_Å": null, "rms_displacement_by_axis_at_298_K_Å": null}, "measured": ["Measured on Ag3PO4 (P-43n): heat capacity 37.5 cal/(mol K) (293 to 325 K, mean over temperature range).", "Measured on Ag3PO4 (P-43n): heat capacity 37.5 cal/(mol K) (293 to 325 K).", "Measured on Ag3PO4 (cubic, P-43n): standard entropy 258 J/(mol K) (298 K).", "Measured on Ag3PO4 (cubic, P-43n): standard entropy 258 J/(mol K), or 32.2 J/(K·mol of atoms) (298 K)."], "structure": {"cell": {"a": 9.996, "b": 4.942, "c": 9.988, "beta": 116.16}, "sites": [["Ag", "4a", 0, 0, 0], ["Ag", "8f", 0.2369, 0.447, 0.0955], ["P", "4e", 0, 0.5084, 0.25], ["O", "8f", 0.084, 0.3278, 0.389], ["O", "8f", 0.1124, 0.312, 0.7224]], "relaxed_in": "r²SCAN", "starting_structure": "a guess, made by putting other elements into another crystal's structure, and relaxing or resizing it with learned potentials"}, "ground_state": {"method": "r²SCAN", "program": "dft", "energy_above_hull_meV_per_atom": 0, "magnetic_order": "none"}, "notes_on_the_results": {"notes": ["No mode is imaginary at the wavevectors that were calculated. Between them the interpolation dips to 5i cm⁻¹ in a few modes, which is probably its own error.", "The zone's boundary is listed only where a wave doubles the cell. The softest mode there has 72% of its kinetic energy on Ag and 20% on O.", "The displacements are unsettled and may be far off, and the sums at 50 to 200 K are less sure than the rest, since they rest on the longest waves, which the interpolation makes too soft."]}, "run_times": {"this_property": ["r²SCAN single point, 119 runs: from 29 s (16 atoms, 336 k-points) to 2.5 min (32 atoms, 168 k-points) on 16 vCPUs (AMD EPYC), summing to 2.5 h.", "r²SCAN DFPT permittivity and Born charges with their ground state (16 atoms, 120 k-points, further k-points of its own for the field's response): 65 s on 16 vCPUs (AMD EPYC).", "phonopy, phonon spectrum and thermal properties from given force constants (16 atoms): 8 s on 4 vCPUs (AMD EPYC).", "phonopy, phonon density of states from given force constants (16 atoms): 5 s on 4 vCPUs (AMD EPYC).", "phonopy, phonon dispersion from given force constants (16 atoms): 2 s on 4 vCPUs (AMD EPYC).", "Together these used 40 vCPU-hours."]}}